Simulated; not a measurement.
{"material": "I-4 ZnAl₂Se₄(100) on Pm-3m CsPbF₃(100)", "family": "junctions of semiconductors and insulators", "design": {"substrate": "CsPbF3", "film": "ZnAl2Se4", "fit": 1}, "method": "One abrupt interface between two stoichiometric slabs in vacuum, at 0 K, with the film strained to the substrate. Indices are on the axes of each space group's standard setting. Each crystal was relaxed beforehand in r²SCAN+rVV10 in VASP. The learned potential PET-MAD ranked its faces and endings, and with D3 chose the arrangement, and but for magnetic metals and some other magnets set the film's thinning and inner displacements and each slab's far face, which DFT holds as they are. r²SCAN+rVV10 in our DFT code (PAW, 480 eV, dipole correction) relaxed up to 6 Å on each side of the interface, and the same atoms of each slab alone, for up to three pairs of endings. The values are those of the pair with the highest work of separation less the cost of its two cuts, which is the potential's less what the bare slabs gain in DFT. Band edges are those of the unstrained bulk crystals in HSE06, plus any spin–orbit shift, lined up by the atoms' potentials in each slab's middle, and followed to the interface along any field there. The spin–orbit shifts of CsPbF₃ are HSE06's own, on that build. They're how far the whole zone's edges move, against the mean potential, when the coupling is turned on. The spin–orbit shifts of ZnAl₂Se₄ are from r²SCAN in VASP.", "check_against_measurements": {"summary": "The valence offsets were compared with published measurements on 103 pairs, whatever face was measured, and the conduction offsets on 40, many of them derived from measured gaps. They were 0.91 and 0.93 eV off (root mean square). Half of the valence offsets were within 0.38 eV, but 19 missed by over 1 eV, and the worst by 3.9 eV. Sorted afterwards, those with a face that is said to be made neutral by a partly filled plane, or with a warning of a field, did no better than predicting no change, and those with a gap of over 6 eV were about 1.2 eV off. The work and the dipole are unchecked. About a fifth of the library was added after this comparison: most of its magnets, ordered alloys and semimetals, every crystal of over 24 atoms, and those with Pr, Nd or a noble gas.", "properties": {"valence offset": {"bar": "missed, with a mean error in a change of 0.92 eV, against a bar of 0.35 and 1.76 for predicting no change", "least_change_taken_as_resolved": "0.95 eV"}, "conduction offset": {"bar": "missed, with a mean error in a change of 0.70 eV, against a bar of 0.35 and 1.42 for predicting no change", "least_change_taken_as_resolved": "0.95 eV"}}}, "known_limit": "Our DFT code often warns that a k-mesh, which is shifted off Γ, lacks the crystal's symmetry. For 107 bulk crystals with that warning, the HSE06 gaps were within 0.1 eV of VASP's. Its effect on the slabs is untested.", "warnings": ["Nothing tests how far the two crystals would react in time, or whether this interface could be grown. Other faces, endings or oxygen contents can give very different values."], "caution": "Some of these results are doubtful; see the notes after them.", "substrate": {"formula": "CsPbF3", "space_group": "Pm-3m", "lattice_lengths_A": [4.801, 4.801, 4.801], "face": "(100)", "cells_in_the_ending": 1, "outer_planes_before_relaxing": "CsF, PbF₂ at 2.4 Å", "on_the_relaxed_bare_face": "each element's outermost atom lies at a depth of 0.0 Å for F, 0.1 Å for Cs and 2.1 Å for Pb", "hse06_gap_eV": 2.59, "r2scan_rvv10_gap_without_spin_orbit_coupling_eV": 3.04, "spin_orbit_coupling_included": true, "bare_ionisation_energy_eV": 3.89, "bare_electron_affinity_eV": 1.3}, "film": {"formula": "ZnAl2Se4", "space_group": "I-4", "lattice_lengths_A": [5.543, 5.543, 10.852], "face": "(100)", "cells_in_the_ending": 1, "outer_planes_before_relaxing": "Se₂, ZnAl₂ at 1.5 Å, Se₄ at 2.8 Å (the cut goes through a plane of Se₄, and leaves it partly filled, with Se₂)", "on_the_relaxed_bare_face": "each element's outermost atom lies at a depth of 0.0 Å for Se, 1.4 Å for Al and 1.8 Å for Zn", "note": "The lattice lengths are the unstrained crystal's, and the bare levels the strained film's.", "hse06_gap_eV": 3.23, "r2scan_rvv10_gap_without_spin_orbit_coupling_eV": 2.89, "spin_orbit_coupling_included": true, "bare_ionisation_energy_eV": 7.25, "bare_electron_affinity_eV": 4.02}, "fit": "2 cells of ZnAl₂Se₄(100) on 5 of CsPbF₃(100), with [010] along [012], in 115.3 Å² and 198 atoms; the film is strained by −1.1% and −3.1% in the plane and +2.2% along its normal", "values": {"valence_offset_eV": -3.15, "conduction_offset_eV": -2.51, "work_of_separation_J_per_m2": 0.15, "shortest_distance_across_A": 3.03, "interface_dipole_eV": 0.21, "alignment": "staggered (type II), with the lower conduction edge in ZnAl₂Se₄ and the higher valence edge in CsPbF₃"}, "standard_errors": {"valence_offset_eV": 0.3, "conduction_offset_eV": 0.3, "interface_dipole_eV": 0.28, "shortest_distance_across_A": 0.1}, "definitions": {"valence_offset_eV": "The film's valence edge less the substrate's.", "conduction_offset_eV": "The film's conduction edge less the substrate's.", "work_of_separation_J_per_m2": "The energy to part the interface into two relaxed slabs, with the film still strained.", "shortest_distance_across_A": "The shortest distance between an atom of the substrate and one of the film.", "interface_dipole_eV": "How far joining raises the film's levels against the substrate's, from where a common vacuum level puts them.", "standard_errors": "Rough allowances for tied endings, a field in a slab, charge in r²SCAN's bands or a semimetal's gap on the k-mesh. They aren't statistical, and leave out the method's own error."}, "search": ["the learned potential PET-MAD, with D3's dispersion, relaxed 32 placings of 2 pairs of endings, and has a work of separation of 0.27 J/m² for this one", "CsPbF₃ ends, before relaxing and in one cell of its face, in CsF, PbF₂ at 2.4 Å", "ZnAl₂Se₄ ends, before relaxing and in one cell of its face, in Se₂, ZnAl₂ at 1.5 Å, Se₄ at 2.8 Å (the cut goes through a plane of Se₄, and leaves it partly filled, with Se₂)"], "other_endings": ["in the same DFT with CsPbF₃ ending in PbF₂, CsF at 2.4 Å, which ranks 0.00 J/m² behind: valence offset −2.69 eV, conduction offset −2.05 eV, dipole −0.18 eV and work of separation 0.15 J/m², with a bare ionisation energy of 4.75 eV for CsPbF₃ and Se–F nearest across (its joined cell's furthest atom, of Al, moved 0.66 Å; less sure, for a field in a slab)", "another pair of endings ties with the first, in this ranking or in the potential's alone, so its values could have come first"], "bonding": "shortest distance across 3.03 Å (Se–F, the film's atom first); contacts within 1.17 times their covalent radii and 0.7 Å of both atoms' shortest: Se–Cs 3.5 per nm² at 3.74–4.04 Å", "structure": {"cell_A": [[4.801, 9.603, 0.0], [-9.603, 4.801, 0.0], [0.0, 0.0, 53.76]], "symbols": "Pb F F Cs F Pb F F Cs F Pb F F Cs F Pb F F Cs F Pb F F Cs F Pb F F Cs F Pb F F Cs F Pb F F Cs F Pb F F Cs F Pb F F Cs F Pb F F Cs F Pb F F Cs F Pb F F Cs F Pb F F Cs F Pb F F Cs F Pb F F Cs F Pb F F Cs F Pb F F Cs F Pb F F Cs F Pb F F Cs F Se Se Zn Al Al Se Se Se Se Zn Al Al Se Se Se Se Zn Al Al Se Se Se Se Zn Al Al Se Se Se Se Zn Al Al Se Se Se Se Zn Al Al Se Se Se Se Zn Al Al Se Se Se Se Zn Al Al Se Se Se Se Zn Al Al Se Se Se Se Zn Al Al Se Se Se Se Zn Al Al Se Se Se Se Zn Al Al Se Se Se Se Zn Al Al Se Se Se Se Zn Al Al Se Se", "substrate_atoms": 100, "positions_from_the_learned_potential_A": [[-2.41, 7.2, 7.09], [-4.8, 7.2, 7.5], [-2.41, 4.8, 7.5], [-4.81, 4.8, 9.44], [-2.4, 7.2, 9.3], [-2.4, 7.2, 11.79], [-4.8, 7.2, 11.79], [-2.4, 4.8, 11.79], [-4.8, 4.8, 14.19], [-2.4, 7.2, 14.19], [-2.4, 7.2, 16.59], [-4.8, 7.2, 16.59], [-2.4, 4.8, 16.59], [-4.8, 4.8, 18.99], [-2.4, 7.2, 18.99], [-2.31, 7.17, 21.48], [-4.67, 7.07, 21.2], [-2.28, 4.75, 22.04], [-4.78, 5.16, 23.82], [-2.67, 7.71, 23.71], [-2.41, 12.0, 7.09], [-4.8, 12.0, 7.5], [-2.41, 9.61, 7.5], [-4.81, 9.6, 9.44], [-2.4, 12.0, 9.3], [-2.4, 12.0, 11.79], [-4.8, 12.0, 11.79], [-2.4, 9.6, 11.79], [-4.8, 9.6, 14.19], [-2.4, 12.0, 14.19], [-2.4, 12.0, 16.59], [-4.8, 12.0, 16.59], [-2.4, 9.6, 16.59], [-4.8, 9.6, 18.99], [-2.4, 12.0, 18.99], [-2.27, 11.96, 21.49], [-4.56, 12.19, 21.25], [-2.54, 9.53, 21.2], [-4.85, 9.61, 23.41], [-2.88, 11.77, 23.67], [-7.21, 7.2, 7.09], [-0.0, 2.4, 7.5], [-7.21, 4.8, 7.5], [4.8, 9.6, 9.44], [-7.21, 7.2, 9.3], [-7.2, 7.2, 11.79], [-0.0, 2.4, 11.79], [-7.2, 4.8, 11.79], [0.0, 0.0, 14.19], [-7.2, 7.2, 14.19], [-7.2, 7.2, 16.59], [-0.0, 2.4, 16.59], [-7.2, 4.8, 16.59], [0.0, 0.0, 18.99], [-7.2, 7.2, 18.99], [-7.17, 7.17, 21.43], [0.07, 2.02, 21.43], [-7.02, 4.76, 21.6], [-4.69, 14.21, 23.7], [-6.88, 7.4, 23.71], [2.39, 7.2, 7.09], [-0.0, 7.2, 7.5], [2.39, 4.8, 7.5], [-0.01, 4.8, 9.44], [2.4, 7.2, 9.3], [2.4, 7.2, 11.79], [-0.0, 7.2, 11.79], [2.4, 4.8, 11.79], [-0.0, 4.8, 14.19], [2.4, 7.2, 14.19], [2.4, 7.2, 16.59], [-0.0, 7.2, 16.59], [2.4, 4.8, 16.59], [-0.0, 4.8, 18.99], [2.4, 7.2, 18.99], [2.27, 7.22, 21.5], [0.13, 7.21, 20.82], [2.15, 4.8, 21.3], [0.17, 4.4, 23.91], [1.32, 7.06, 23.59], [-2.41, 2.4, 7.09], [-0.0, 12.0, 7.5], [2.39, 9.61, 7.5], [-0.01, 9.6, 9.44], [-2.4, 2.4, 9.3], [-2.4, 2.4, 11.79], [-0.0, 12.0, 11.79], [2.4, 9.6, 11.79], [-0.0, 9.6, 14.19], [-2.4, 2.4, 14.19], [-2.4, 2.4, 16.59], [-0.0, 12.0, 16.59], [2.4, 9.6, 16.59], [-0.0, 9.6, 18.99], [-2.4, 2.4, 18.99], [-2.42, 2.35, 21.69], [-4.66, 2.52, 22.44], [1.86, 9.58, 21.54], [-0.22, 9.57, 23.96], [-1.8, 2.06, 23.82], [-4.64, 13.84, 46.67], [-3.18, 10.25, 46.56], [-0.07, 0.77, 44.82], [-5.29, 4.17, 44.71], [-3.94, 12.11, 45.31], [-0.76, 9.06, 43.71], [2.59, 10.22, 43.66], [-2.23, 12.72, 43.61], [-5.55, 11.44, 43.57], [-1.48, 10.89, 42.2], [3.32, 8.45, 42.22], [-2.68, 2.45, 42.21], [-4.4, 13.87, 40.86], [-3.39, 10.22, 40.81], [1.48, 7.97, 40.78], [0.37, 11.4, 40.73], [-0.3, 1.27, 39.38], [-2.67, 8.46, 39.37], [-3.89, 12.07, 39.38], [-0.78, 9.07, 38.04], [2.61, 10.22, 37.97], [-2.12, 12.77, 37.95], [-5.63, 11.4, 37.89], [-1.5, 10.87, 36.54], [3.34, 8.46, 36.54], [-2.69, 2.47, 36.55], [-4.38, 13.87, 35.2], [-3.39, 10.22, 35.14], [1.48, 7.97, 35.12], [0.37, 11.4, 35.06], [-0.3, 1.27, 33.71], [-5.07, 3.66, 33.71], [-3.89, 12.07, 33.72], [-0.77, 9.05, 32.36], [2.61, 10.21, 32.31], [-2.11, 12.78, 32.27], [-5.63, 11.38, 32.22], [-1.47, 10.85, 30.92], [3.34, 8.45, 30.89], [-2.67, 2.46, 30.89], [-4.37, 13.74, 29.52], [-3.39, 10.34, 29.47], [1.48, 8.0, 29.42], [0.4, 11.35, 29.36], [0.2, 1.37, 28.34], [-5.61, 3.52, 28.43], [-3.91, 12.06, 27.79], [-1.96, 12.56, 26.53], [-5.73, 11.64, 26.42], [-7.04, 9.03, 46.67], [-5.58, 5.45, 46.56], [2.33, 5.57, 44.82], [-2.89, 8.98, 44.71], [-6.34, 7.31, 45.31], [-3.16, 4.26, 43.71], [0.19, 5.42, 43.66], [-4.63, 7.92, 43.61], [-7.95, 6.64, 43.57], [-3.88, 6.09, 42.2], [0.92, 3.65, 42.22], [-0.28, 7.25, 42.21], [-6.8, 9.07, 40.86], [-5.79, 5.42, 40.81], [-0.92, 3.17, 40.78], [-2.03, 6.6, 40.73], [2.1, 6.07, 39.38], [-5.07, 3.66, 39.37], [-6.29, 7.27, 39.38], [-3.18, 4.27, 38.04], [0.21, 5.42, 37.97], [-4.52, 7.97, 37.95], [-8.03, 6.6, 37.89], [-3.9, 6.07, 36.54], [0.93, 3.66, 36.54], [-0.29, 7.27, 36.55], [-6.78, 9.07, 35.2], [-5.79, 5.42, 35.14], [-0.92, 3.17, 35.12], [-2.03, 6.6, 35.06], [2.1, 6.07, 33.71], [-2.67, 8.46, 33.71], [-6.29, 7.27, 33.72], [-3.17, 4.25, 32.37], [0.2, 5.43, 32.31], [-4.51, 7.98, 32.27], [-8.04, 6.6, 32.22], [-3.86, 6.05, 30.93], [0.93, 3.68, 30.89], [-0.26, 7.27, 30.88], [-6.8, 8.99, 29.5], [-5.8, 5.54, 29.52], [-0.93, 3.19, 29.44], [-1.99, 6.54, 29.35], [2.62, 6.21, 28.26], [-3.2, 8.3, 28.41], [-6.37, 7.25, 27.84], [-4.43, 7.75, 26.57], [-8.17, 6.74, 26.48]], "relaxed_positions_A": [[-2.41, 7.2, 7.09], [-4.8, 7.2, 7.5], [-2.41, 4.8, 7.5], [-4.81, 4.8, 9.44], [-2.4, 7.2, 9.3], [-2.4, 7.2, 11.79], [-4.8, 7.2, 11.79], [-2.4, 4.8, 11.79], [-4.8, 4.8, 14.19], [-2.4, 7.2, 14.19], [-2.4, 7.2, 16.59], [-4.8, 7.2, 16.59], [-2.4, 4.8, 16.59], [-4.8, 4.8, 18.99], [-2.4, 7.2, 18.99], [-2.31, 7.17, 21.43], [-4.66, 7.08, 21.21], [-2.33, 4.76, 21.95], [-4.78, 5.19, 23.66], [-2.7, 7.62, 23.73], [-2.41, 12.0, 7.09], [-4.8, 12.0, 7.5], [-2.41, 9.61, 7.5], [-4.81, 9.6, 9.44], [-2.4, 12.0, 9.3], [-2.4, 12.0, 11.79], [-4.8, 12.0, 11.79], [-2.4, 9.6, 11.79], [-4.8, 9.6, 14.19], [-2.4, 12.0, 14.19], [-2.4, 12.0, 16.59], [-4.8, 12.0, 16.59], [-2.4, 9.6, 16.59], [-4.8, 9.6, 18.99], [-2.4, 12.0, 18.99], [-2.25, 11.97, 21.46], [-4.51, 12.16, 21.26], [-2.54, 9.54, 21.26], [-4.82, 9.62, 23.3], [-2.87, 11.8, 23.69], [-7.21, 7.2, 7.09], [-0.0, 2.4, 7.5], [-7.21, 4.8, 7.5], [4.8, 9.6, 9.44], [-7.21, 7.2, 9.3], [-7.2, 7.2, 11.79], [0.0, 2.4, 11.79], [-7.2, 4.8, 11.79], [0.0, 0.0, 14.19], [-7.2, 7.2, 14.19], [-7.2, 7.2, 16.59], [0.0, 2.4, 16.59], [-7.2, 4.8, 16.59], [0.0, 0.0, 18.99], [-7.2, 7.2, 18.99], [-7.17, 7.19, 21.38], [0.08, 2.09, 21.43], [-7.08, 4.78, 21.6], [-4.69, 14.26, 23.51], [-6.9, 7.41, 23.74], [2.39, 7.2, 7.09], [-0.0, 7.2, 7.5], [2.39, 4.8, 7.5], [-0.01, 4.8, 9.44], [2.4, 7.2, 9.3], [2.4, 7.2, 11.79], [0.0, 7.2, 11.79], [2.4, 4.8, 11.79], [0.0, 4.8, 14.19], [2.4, 7.2, 14.19], [2.4, 7.2, 16.59], [0.0, 7.2, 16.59], [2.4, 4.8, 16.59], [0.0, 4.8, 18.99], [2.4, 7.2, 18.99], [2.32, 7.23, 21.45], [0.15, 7.21, 20.91], [2.13, 4.81, 21.33], [0.18, 4.47, 23.68], [1.46, 7.09, 23.62], [-2.41, 2.4, 7.09], [-0.0, 12.0, 7.5], [2.39, 9.61, 7.5], [-0.01, 9.6, 9.44], [-2.4, 2.4, 9.3], [-2.4, 2.4, 11.79], [0.0, 12.0, 11.79], [2.4, 9.6, 11.79], [0.0, 9.6, 14.19], [-2.4, 2.4, 14.19], [-2.4, 2.4, 16.59], [0.0, 12.0, 16.59], [2.4, 9.6, 16.59], [0.0, 9.6, 18.99], [-2.4, 2.4, 18.99], [-2.42, 2.35, 21.64], [-4.62, 2.54, 22.47], [1.89, 9.58, 21.55], [-0.23, 9.49, 23.73], [-1.78, 2.09, 23.81], [-4.65, 13.83, 46.65], [-3.18, 10.25, 46.54], [-0.07, 0.77, 44.8], [-5.29, 4.17, 44.69], [-3.94, 12.11, 45.29], [-0.76, 9.06, 43.69], [2.59, 10.22, 43.64], [-2.23, 12.72, 43.59], [-5.55, 11.43, 43.55], [-1.48, 10.88, 42.18], [3.32, 8.44, 42.2], [-2.68, 2.45, 42.19], [-4.4, 13.87, 40.84], [-3.39, 10.21, 40.79], [1.48, 7.97, 40.76], [0.37, 11.4, 40.71], [-0.3, 1.26, 39.36], [-2.67, 8.46, 39.35], [-3.89, 12.07, 39.36], [-0.78, 9.07, 38.02], [2.61, 10.21, 37.95], [-2.12, 12.77, 37.93], [-5.63, 11.4, 37.87], [-1.5, 10.87, 36.52], [3.33, 8.46, 36.52], [-2.69, 2.46, 36.53], [-4.39, 13.87, 35.18], [-3.39, 10.21, 35.12], [1.48, 7.97, 35.1], [0.37, 11.4, 35.04], [-0.3, 1.26, 33.69], [-5.07, 3.66, 33.69], [-3.89, 12.07, 33.7], [-0.77, 9.05, 32.36], [2.6, 10.21, 32.3], [-2.11, 12.77, 32.26], [-5.64, 11.38, 32.21], [-1.49, 10.83, 30.88], [3.34, 8.46, 30.86], [-2.67, 2.46, 30.87], [-4.36, 13.73, 29.51], [-3.4, 10.34, 29.46], [1.48, 7.99, 29.41], [0.39, 11.37, 29.36], [0.23, 1.35, 28.28], [-5.64, 3.52, 28.37], [-3.94, 12.06, 27.74], [-1.98, 12.54, 26.49], [-5.77, 11.64, 26.39], [-7.05, 9.03, 46.65], [-5.58, 5.44, 46.54], [2.33, 5.57, 44.8], [-2.89, 8.97, 44.69], [-6.34, 7.31, 45.29], [-3.16, 4.26, 43.69], [0.19, 5.42, 43.64], [-4.63, 7.91, 43.59], [-7.95, 6.63, 43.55], [-3.88, 6.08, 42.18], [0.92, 3.64, 42.2], [-0.28, 7.25, 42.19], [-6.81, 9.07, 40.84], [-5.79, 5.41, 40.79], [-0.92, 3.17, 40.76], [-2.03, 6.6, 40.71], [2.1, 6.07, 39.36], [-5.07, 3.66, 39.35], [-6.29, 7.26, 39.36], [-3.18, 4.27, 38.02], [0.21, 5.41, 37.95], [-4.52, 7.97, 37.93], [-8.03, 6.6, 37.87], [-3.9, 6.07, 36.52], [0.93, 3.66, 36.52], [-0.29, 7.26, 36.53], [-6.79, 9.07, 35.18], [-5.79, 5.41, 35.12], [-0.92, 3.17, 35.1], [-2.03, 6.6, 35.04], [2.1, 6.07, 33.69], [-2.67, 8.46, 33.69], [-6.29, 7.26, 33.7], [-3.17, 4.25, 32.37], [0.2, 5.43, 32.3], [-4.51, 7.97, 32.26], [-8.04, 6.6, 32.21], [-3.88, 6.03, 30.89], [0.93, 3.68, 30.86], [-0.27, 7.27, 30.86], [-6.78, 8.97, 29.5], [-5.81, 5.54, 29.48], [-0.93, 3.18, 29.42], [-2.0, 6.55, 29.35], [2.64, 6.18, 28.24], [-3.23, 8.31, 28.36], [-6.37, 7.26, 27.77], [-4.42, 7.75, 26.52], [-8.17, 6.77, 26.42]], "largest_force_eV_per_A": 0.027}, "notes_on_the_results": {"warnings": ["Alone, the slab of CsPbF₃ carries a field, by which its bare levels were moved 0.13 eV.", "ZnAl₂Se₄'s bare levels, and so the dipole, are those of its partly filled plane, and may be far from a real surface's. So may the line-up, where the crystals hardly bond.", "In r²SCAN's narrower gaps the two crystals' bands overlap, so charge that passes between them may make the offsets too small.", "Alone, the slab of CsPbF₃ has rearranged, moving an atom of F by 1.2 Å, much as in the joined cell. Its bare levels are that slab's, and the work is measured against it.", "The comparison with measurements had no search of the whole zone, and took every spin–orbit shift from r²SCAN, so it doesn't test how the edges of CsPbF₃ are found here."]}, "run_times": ["structure search with the learned potential PET-MAD and D3 (198 atoms): 513 s on 16 vCPUs (AMD EPYC).", "r²SCAN+rVV10 potentials and edges of a bulk crystal in our DFT code, 2 runs (5 to 7 atoms): 5 to 7 s each on 16 vCPUs (AMD EPYC).", "HSE06 band edges of a bulk crystal in our DFT code, 2 runs (5 to 7 atoms): 5 to 12 s each on 16 vCPUs (AMD EPYC).", "r²SCAN+rVV10 relaxation of a slab in our DFT code, 5 runs (98 to 198 atoms): 58 to 827 s each on 16 vCPUs (AMD EPYC).", "r²SCAN+rVV10 single point of a slab in our DFT code, 5 runs (98 to 198 atoms): 48 to 239 s each on 16 vCPUs (AMD EPYC, Intel Xeon).", "HSE06 band edges of CsPbF₃, at listed points and over the zone, in our DFT code (5 atoms): 9 s on 16 vCPUs (AMD EPYC).", "HSE06 band edges of CsPbF₃ over the zone, without and with spin–orbit coupling, each started from r²SCAN, in our DFT code (5 atoms): 24 s on 16 vCPUs (Intel Xeon).", "HSE06 band edges of ZnAl₂Se₄, at listed points and over the zone, in our DFT code (7 atoms): 13 s on 16 vCPUs (AMD EPYC)."]}